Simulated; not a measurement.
{"title": "Diffusion of W through hexagonal VN, as an interstitial", "method": "Plane-wave PAW DFT in our DFT code, in a neutral periodic cell of the ideal crystal, of fixed size, at 0 K, with no zero-point energy or spin–orbit coupling. The learned potential PET-OMat-S 1.0 proposed starting structures, and gives none of the values. r²SCAN relaxed them with quicker settings: a 2×2×2 k-mesh, a smearing of 0.2 eV, coarser grids, larger cores for a host's late metals, and plane waves that fade out around 390 eV. r²SCAN's energies are single points at those structures, on a 6×6×6 mesh (interpolated from a coarser one) with that cutoff at 510 eV and a search for lower electronic and magnetic states, and are extrapolated from a smearing of 0.1 eV to none. PBEsol, RPBE and optB86b-vdW gave single points on the coarse mesh, with spin only where r²SCAN has moments and with those structures stretched to each one's own lattice, and take r²SCAN's correction for the mesh.", "search": "The potential found 29 forms and tried 175 paths between them. r²SCAN then made 30 relaxations, screened the saddles that could matter by single points, and made 13 climbing-image elastic bands, from bent starts. No saddle's vibrations were calculated. The search lets the guest push out a host atom that stays near, but adds no other defect to the ideal crystal. This is diffusion through the perfect lattice, while in a real film grain boundaries are often much faster.", "definitions": "The migration barrier is the highest saddle of the lowest path found on which the guest can travel without end, over the defect's lowest form. The highest saddle over the guest's own element is the solution energy plus the barrier. The guest comes from body-centred cubic W. A relaxation volume is by how much the defect would swell the crystal at a fixed shape (which the bulk modulus also assumes), and directions are on the conventional cell's three axes.", "known_errors": "Interstitials' barriers in compounds haven't been checked against measurements. In tests, a final mesh 1.6 times as dense moved 9 barriers by 0.01 eV on average (0.4% of their size, and 0.03 eV at most), and 21 vacancies' formation energies by 0.03 eV on average (1.4% of their size, and 0.13 eV at most). Cells of twice the size moved 14 barriers by 0.09 eV on average (3.0% of their size, and 0.39 eV at most), and 12 vacancies' formation energies by 0.07 eV on average (2.3% of their size, and 0.29 eV at most). VASP in our DFT code's place moved 7 barriers by 0.01 eV on average (0.3% of their size, and 0.02 eV at most), and 4 vacancies' formation energies by 0.01 eV on average (0.3% of their size, and 0.02 eV at most). The search can miss a lower path or form. Of 53 routes that a test searched again, twice as hard and with other potentials, 4 ended with a saddle or a resting form over 0.1 eV lower, and 2 with one that much higher, by up to 23% of the barrier. ", "host": {"name": "hexagonal VN", "structure": "WC type", "space_group": "P-6m2 (187)", "r²SCAN lattice constants, Å": [2.728, 2.728, 2.633], "r²SCAN bulk modulus, GPa": 359, "supercell": "128 sites, at least 10.53 Å from their images", "formation energy, eV per atom": {"r²SCAN": -1.35, "PBEsol": -1.38, "RPBE": -0.97, "optB86b-vdW": -1.37}, "r²SCAN mean Bader charges, e": {"V": 1.49, "N": -1.49}, "r²SCAN chemical potentials, in eV from the pure elements'": {"V-rich": {"V": 0.0, "N": -2.71}, "N-rich": {"V": -2.71, "N": 0.0}}}, "no_result": "The highest saddle of the lowest path wasn't converged in r²SCAN.", "the lowest form, in r²SCAN": {"form": "The guest is on a site of V, 0.05 Å from its centre. An atom of V (2.9 Å from the guest) lies off the sites, 1.67 Å from an atom of N.", "guest's nearest atoms' distances, Å": {"N": [2.06, 2.09, 2.09, 2.09, 2.1, 2.1], "V": [2.67]}, "guest's Bader charge, e": 1.67, "guest's Bader volume, Å³": 11.2, "guest's moment, μB": 0.0, "relaxation volume, Å³": 22.7, "atoms around the guest (x y z from it, Å)": "N 0.00 1.14 -1.71; N 1.38 -0.81 1.35; N -1.38 -0.81 1.35; N 0.00 1.60 1.34; N 1.40 -0.87 -1.30; N -1.40 -0.87 -1.30; V 0.00 -0.01 2.67; V 2.76 -0.03 0.03; V -2.76 -0.03 0.03; V -1.37 -2.39 0.03; V 1.37 -2.40 0.03; V 0.00 -0.23 -2.76; V 0.00 2.69 -1.07; V -1.67 2.44 0.20; V 1.67 2.44 0.20; N -2.78 1.55 -1.29; N 2.78 1.55 -1.29; N 0.00 -3.19 -1.29; N 0.00 -3.17 1.36; N 2.81 1.50 1.43; N -2.81 1.50 1.43"}, "run_times": ["r²SCAN relaxation of the perfect supercell, in our DFT code (128 atoms): 50 s on 16 vCPUs (AMD EPYC).", "r²SCAN single points at the full cutoff, on the fine mesh with a search for lower electronic states, and on the coarse mesh, in our DFT code, 4 runs (128 to 129 atoms): 379 to 1,242 s each on 32 vCPUs (AMD EPYC, Intel Xeon).", "single points in PBEsol, RPBE, optB86b-vdW, in our DFT code, 2 runs (128 to 129 atoms): 97 to 1,389 s each on 8 vCPUs (AMD EPYC, Intel Xeon).", "relaxations of a reference crystal or molecule in each functional, in our DFT code, 8 runs (1 to 2 atoms): 8 to 26 s each on 8 vCPUs (AMD EPYC).", "a search for forms and paths with the learned potential PET-OMat-S 1.0, which only proposes structures (129 atoms): 4,041 s on 8 vCPUs (AMD EPYC).", "a stretch of the search for the lowest path, which is many r²SCAN relaxations and elastic bands, in our DFT code, 7 runs (129 atoms): 927 to 10,461 s each on 16 vCPUs (AMD EPYC, Intel Xeon)."]}